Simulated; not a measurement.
{"formula": "Ti2Nb4Ge5", "space_group": "Ibam", "property": "plasma frequency and Fermi velocity", "method": {"name": "r²SCAN", "program": "The DFT code and BoltzTraP2 26.3.1", "known_error": "In our tests on 28 metals, its plasma frequencies missed the measured ones by 13% in the median and were mostly too high, most of all in the magnets Fe and FeSn, at 1.7 and 2.6 times the measured."}, "notes": ["BoltzTraP2 interpolated the bands from 766 irreducible k-points. The sums over the Fermi surface are at 300 K, without spin–orbit coupling. The plasma frequency is Drude's, unscreened. All electrons are taken to have one mean free path λ, which isn't calculated. Correlations that make electrons heavier are left out."], "values": {"plasma_frequency_eV": 2.54, "rms_fermi_velocity_1e5_m_per_s": 2.96, "resistivity_times_mean_free_path_1e-16_ohm_m2": 24.1, "lowest_plasma_frequency_eV": 2.03, "highest_plasma_frequency_eV": 3.03, "resistivity_times_mean_free_path_along_best_axis_1e-16_ohm_m2": 17.4, "resistivity_times_mean_free_path_along_worst_axis_1e-16_ohm_m2": 36.7}, "structure": {"cell": {"a": 8.005, "b": 17.066, "c": 5.208}, "sites": [["Ti", "8g", 0, 0.3089, 0.25], ["Nb", "8j", 0.111, 0.1438, 0], ["Nb", "8j", 0.2451, 0.4343, 0], ["Ge", "4a", 0, 0, 0.25], ["Ge", "8j", 0.0934, 0.5675, 0], ["Ge", "8j", 0.2049, 0.7843, 0]], "relaxed_in": "r²SCAN", "starting_structure": "a guess, made by putting other elements into another crystal's structure, and relaxing or resizing it with learned potentials"}, "ground_state": {"method": "r²SCAN", "program": "dft", "energy_above_hull_meV_per_atom": 13, "magnetic_order": "none"}, "notes_on_the_results": {"notes": ["The plasma frequency is 3.03 eV along c, 2.45 along a and 2.03 along b, with a root mean square of 2.54. On their own k-mesh, these sums have 0.46 states per eV and atom at the Fermi level.", "The resistivity times λ is 17.4 × 10⁻¹⁶ Ω m² along c, 25.3 along a and 36.7 along b, with a harmonic mean of 24.1."]}, "run_times": {"this_property": ["r²SCAN single point with band energies, 7 runs (22 atoms, 135 k-points): from 13 s (bands at 48 k-points) to 75 s (bands at 766 k-points) on 16 vCPUs (AMD EPYC), summing to 5.7 min.", "BoltzTraP2, band interpolation and Boltzmann transport, 4 runs (22 atoms): from 3 s (10 bands, 48 irreducible k-points) to 5 s (12 bands, 766 irreducible k-points) on 4 vCPUs (Intel Xeon), summing to 14 s.", "Together these used 92 vCPU-minutes."]}}